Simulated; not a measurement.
{"formula": "Ba2GdBiO6", "space_group": "C2/m", "property": "effective masses", "method": {"name": "r²SCAN without spin–orbit coupling or phonons, as the bare bands' conductivity masses, averaged over each edge's carriers at 300 K", "program": "The DFT code and BoltzTraP2 26.3.1", "known_error": "We have no test on magnets, whose masses depend strongly on the functional."}, "notes": ["A carrier's mass is the harmonic mean over directions.", "The distance to the next band is the least at one k-point, among the states within 0.1 eV of the edge.", "The masses are averaged over magnetic domains.", "The moments are held in their order, which a real crystal may have lost at 300 K. Another order, even of nearly the same energy, can halve or double a heavy mass.", "The remaining notes are on the crystal's structure and ground state.", "The gap in r²SCAN is typically 20 to 30% too narrow, by our tests.", "r²SCAN can choose the wrong magnetic order, or give one to a crystal that really has none."], "caution": "The crystal's structure or ground state is in some doubt; see the notes after the results.", "structure": {"cell": {"a": 10.566, "b": 6.105, "c": 6.147, "beta": 125.36}, "sites": [["Ba", "4i", 0.249, 0, 0.7449], ["Gd", "2a", 0, 0, 0], ["Bi", "2d", 0, 0.5, 0.5], ["O", "4i", 0.2597, 0, 0.1996], ["O", "8j", 0.0322, 0.2578, 0.2926]], "relaxed_in": "r²SCAN", "starting_structure": "a guess, made by putting other elements into another crystal's structure, and relaxing or resizing it with learned potentials"}, "values": {"electron_mass_mₑ": 0.5, "electron_masses_by_direction_mₑ": {"at 5° from the normal to the bc plane": 0.51, "across that direction": 0.49}, "electron_density_of_states_mass_mₑ": 0.49, "effective_density_of_conduction_states_at_300_K_per_cm3": 8.7e+18, "distance_to_the_next_conduction_band_of_its_spin_eV": 1.05, "hole_mass_mₑ": 2.4, "hole_masses_by_direction_mₑ": {"at 16° from a": 1.6, "along b": 3.0, "at 16° from the normal to the ab plane": 3.4}, "hole_density_of_states_mass_mₑ": 4.3, "effective_density_of_valence_states_at_300_K_per_cm3": 2.2e+20, "distance_to_the_next_valence_band_of_its_spin_eV": 0.01}, "ground_state": {"method": "r²SCAN", "program": "dft", "energy_above_hull_meV_per_atom": 0, "magnetic_order": "antiferromagnetic", "kind_of_order_is_decided_in_this_method": false}, "notes_on_the_results": {"notes": ["The magnetic cell is twice as large as the crystal's primitive cell. That folds the bands, so the next band can be the same one, brought from another wavevector.", "The remaining notes are on the crystal's structure and ground state.", "The magnetic order is undecided, since the lowest states are too close to rank with confidence.", "The gap depends on the order: in r²SCAN and on the same k-points, another state, with a net moment of 7.0 μB per formula unit, has a gap that is 0.24 eV narrower."]}, "run_times": {"this_property": ["r²SCAN single point with band energies, 5 runs (20 atoms, 108 k-points, spin-polarised): from 40 s (bands at 85 k-points) to 2.2 min (bands at 265 k-points) on 16 vCPUs (Intel Xeon), summing to 6.7 min.", "BoltzTraP2, band interpolation and Boltzmann transport (20 atoms, 18 bands, 587 irreducible k-points): 15 s on 4 vCPUs (AMD EPYC).", "Together these used 1.8 vCPU-hours."]}}